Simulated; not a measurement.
{"series": "Selective deposition: each precursor on a layer of SiPh(OMe)₃ [trimethoxy(phenyl)silane] on bare TiN(100)", "what_changes": "the precursor", "about": "These values are gathered from the members' own records, and the series may have further members that aren't given here. A pair of members is compared in the methods that have both. The methods disagree on it if two put it in opposite orders, each by more than any stated margin, and it's otherwise too close to tell if one is within that margin. Signs are counted likewise. A percentage is null where the mean size is within the margin. Agreement between methods doesn't show that they're right.", "quantities": [{"quantity": "the whole precursor's adsorption energy on the full layer, in eV", "methods_and_checks": ["Plane-wave PAW DFT on slabs in the DFT code. Learned potentials proposed the structures, r²SCAN+rVV10 converged them, and any other method is a single point on those. Energies have no zero-point terms. Each member has the fastest of its searched reactions, by transition-state theory at 250 °C and 10 Pa, so the sort can change along the series. A product can fall back until its by-product leaves, or until a further step uses it up, which is assumed to take a second. An H atom that splits off an arriving molecule on a metal is assumed not to return. The layer is one packing in a small periodic cell, on an ideal slab, and a missing molecule repeats in every cell. A real layer has a range of gaps, and boundaries and dirt, and can spread aside to make room. A co-reactant can also change it, as by hydrolysing a silane's remaining ligands. So these numbers don't say whether a real film grows. No barrier in a layer has been checked against a measurement. Forty cases on layers were searched again, from another seed and with twice the effort. In r²SCAN+rVV10, 76 bound states moved by 0.06 eV on average (5% of the binding), and three were lower by 0.2 to 0.9 eV. 126 reactions' tops moved by 0.15 eV (13% of their mean distance from the gas's level): 12 were lower by 0.2 to 1.3 eV, and 14 higher by 0.2 to 1.0. So the fastest rate at 250 °C moved over a hundredfold on 17 of 75 faces. Both searches share their potentials and their rules for sites, and can miss the same path. These are calculated steps on ideal slabs, and no forecast of whether or where a film grows, even where the methods agree. A rule that we built on such steps called 22 of 50 published cases of selective deposition rightly (44%), where always saying “no selectivity” gets 25."], "members": [{"member": "MoCl₅ [molybdenum pentachloride]", "r²SCAN+rVV10": -7.1, "rev-vdW-DF2": -6.14, "optB88-vdW": -6.45}, {"member": "MoO₂Cl₂ [dichlorodioxomolybdenum]", "r²SCAN+rVV10": -5.22, "rev-vdW-DF2": -4.45, "optB88-vdW": -4.75}, {"member": "Ru(EtCp)₂ [bis(ethylcyclopentadienyl)ruthenium]", "r²SCAN+rVV10": -1.04, "rev-vdW-DF2": -0.82, "optB88-vdW": -1.18}, {"member": "RuO₄ [ruthenium tetroxide]", "note": "No sound bound state of the whole precursor was found, but a pose reacted as DFT relaxed it."}]}, {"quantity": "the energy of the fastest reaction's top on the full layer, from the reactants, in eV", "methods_and_checks": ["Plane-wave PAW DFT on slabs in the DFT code. Learned potentials proposed the structures, r²SCAN+rVV10 converged them, and any other method is a single point on those. Energies have no zero-point terms. Each member has the fastest of its searched reactions, by transition-state theory at 250 °C and 10 Pa, so the sort can change along the series. A product can fall back until its by-product leaves, or until a further step uses it up, which is assumed to take a second. An H atom that splits off an arriving molecule on a metal is assumed not to return. The layer is one packing in a small periodic cell, on an ideal slab, and a missing molecule repeats in every cell. A real layer has a range of gaps, and boundaries and dirt, and can spread aside to make room. A co-reactant can also change it, as by hydrolysing a silane's remaining ligands. So these numbers don't say whether a real film grows. No barrier in a layer has been checked against a measurement. Forty cases on layers were searched again, from another seed and with twice the effort. In r²SCAN+rVV10, 76 bound states moved by 0.06 eV on average (5% of the binding), and three were lower by 0.2 to 0.9 eV. 126 reactions' tops moved by 0.15 eV (13% of their mean distance from the gas's level): 12 were lower by 0.2 to 1.3 eV, and 14 higher by 0.2 to 1.0. So the fastest rate at 250 °C moved over a hundredfold on 17 of 75 faces. Both searches share their potentials and their rules for sites, and can miss the same path. These are calculated steps on ideal slabs, and no forecast of whether or where a film grows, even where the methods agree. A rule that we built on such steps called 22 of 50 published cases of selective deposition rightly (44%), where always saying “no selectivity” gets 25."], "members": [{"member": "MoCl₅ [molybdenum pentachloride]", "note": "MoCl₅ → MoCl₄* + Cl*.", "r²SCAN+rVV10": -6.08, "rev-vdW-DF2": -5.2, "optB88-vdW": -5.55}, {"member": "MoO₂Cl₂ [dichlorodioxomolybdenum]", "note": "No further reaction was searched, since in the learned potential the precursor reacts freely with the face itself. The products of scission of its Mo–Cl bond didn't keep their bonds as DFT relaxed them."}, {"member": "Ru(EtCp)₂ [bis(ethylcyclopentadienyl)ruthenium]", "note": "[CH₃O]* + Ru(EtCp)₂ → EtCp* + [CH₃O]Ru(EtCp), where the inhibitor's group is in square brackets. It rises to its products."}, {"member": "RuO₄ [ruthenium tetroxide]", "note": "RuO₄ → its products* (Ru–O parted). It's taken to have no barrier, which DFT didn't test."}]}, {"quantity": "the whole precursor's adsorption energy on the layer with one molecule missing, in eV", "methods_and_checks": ["Plane-wave PAW DFT on slabs in the DFT code. Learned potentials proposed the structures, r²SCAN+rVV10 converged them, and any other method is a single point on those. Energies have no zero-point terms. Each member has the fastest of its searched reactions, by transition-state theory at 250 °C and 10 Pa, so the sort can change along the series. A product can fall back until its by-product leaves, or until a further step uses it up, which is assumed to take a second. An H atom that splits off an arriving molecule on a metal is assumed not to return. The layer is one packing in a small periodic cell, on an ideal slab, and a missing molecule repeats in every cell. A real layer has a range of gaps, and boundaries and dirt, and can spread aside to make room. A co-reactant can also change it, as by hydrolysing a silane's remaining ligands. So these numbers don't say whether a real film grows. No barrier in a layer has been checked against a measurement. Forty cases on layers were searched again, from another seed and with twice the effort. In r²SCAN+rVV10, 76 bound states moved by 0.06 eV on average (5% of the binding), and three were lower by 0.2 to 0.9 eV. 126 reactions' tops moved by 0.15 eV (13% of their mean distance from the gas's level): 12 were lower by 0.2 to 1.3 eV, and 14 higher by 0.2 to 1.0. So the fastest rate at 250 °C moved over a hundredfold on 17 of 75 faces. Both searches share their potentials and their rules for sites, and can miss the same path. These are calculated steps on ideal slabs, and no forecast of whether or where a film grows, even where the methods agree. A rule that we built on such steps called 22 of 50 published cases of selective deposition rightly (44%), where always saying “no selectivity” gets 25."], "members": [{"member": "MoCl₅ [molybdenum pentachloride]", "r²SCAN+rVV10": -7.14, "rev-vdW-DF2": -6.22, "optB88-vdW": -6.48}, {"member": "MoO₂Cl₂ [dichlorodioxomolybdenum]", "r²SCAN+rVV10": -5.1, "rev-vdW-DF2": -4.4, "optB88-vdW": -4.64}, {"member": "Ru(EtCp)₂ [bis(ethylcyclopentadienyl)ruthenium]", "r²SCAN+rVV10": -1.27, "rev-vdW-DF2": -1.08, "optB88-vdW": -1.36}, {"member": "RuO₄ [ruthenium tetroxide]", "note": "No sound bound state of the whole precursor was found, but a pose reacted as DFT relaxed it."}]}, {"quantity": "the energy of the fastest reaction's top on the layer with one molecule missing, from the reactants, in eV", "methods_and_checks": ["Plane-wave PAW DFT on slabs in the DFT code. Learned potentials proposed the structures, r²SCAN+rVV10 converged them, and any other method is a single point on those. Energies have no zero-point terms. Each member has the fastest of its searched reactions, by transition-state theory at 250 °C and 10 Pa, so the sort can change along the series. A product can fall back until its by-product leaves, or until a further step uses it up, which is assumed to take a second. An H atom that splits off an arriving molecule on a metal is assumed not to return. The layer is one packing in a small periodic cell, on an ideal slab, and a missing molecule repeats in every cell. A real layer has a range of gaps, and boundaries and dirt, and can spread aside to make room. A co-reactant can also change it, as by hydrolysing a silane's remaining ligands. So these numbers don't say whether a real film grows. No barrier in a layer has been checked against a measurement. Forty cases on layers were searched again, from another seed and with twice the effort. In r²SCAN+rVV10, 76 bound states moved by 0.06 eV on average (5% of the binding), and three were lower by 0.2 to 0.9 eV. 126 reactions' tops moved by 0.15 eV (13% of their mean distance from the gas's level): 12 were lower by 0.2 to 1.3 eV, and 14 higher by 0.2 to 1.0. So the fastest rate at 250 °C moved over a hundredfold on 17 of 75 faces. Both searches share their potentials and their rules for sites, and can miss the same path. These are calculated steps on ideal slabs, and no forecast of whether or where a film grows, even where the methods agree. A rule that we built on such steps called 22 of 50 published cases of selective deposition rightly (44%), where always saying “no selectivity” gets 25."], "members": [{"member": "MoCl₅ [molybdenum pentachloride]", "note": "MoCl₅ → MoCl₄* + Cl*.", "r²SCAN+rVV10": -6.28, "rev-vdW-DF2": -5.44, "optB88-vdW": -5.74}, {"member": "MoO₂Cl₂ [dichlorodioxomolybdenum]", "note": "MoO₂Cl₂ → MoO₂Cl* + Cl*.", "r²SCAN+rVV10": -4.46, "rev-vdW-DF2": -3.74, "optB88-vdW": -4.02}, {"member": "Ru(EtCp)₂ [bis(ethylcyclopentadienyl)ruthenium]", "note": "Ru(EtCp)₂ → C₁₄H₁₇Ru* + H*, by C–H scission, with the H going to the face's N. Its top is a constrained structure, and no saddle. ", "r²SCAN+rVV10": -0.15, "rev-vdW-DF2": 0.1, "optB88-vdW": -0.16}, {"member": "RuO₄ [ruthenium tetroxide]", "note": "RuO₄ → RuO₃* + O*. Somewhere on its path other bonds changed too, or an inhibitor was pushed up.", "r²SCAN+rVV10": -7.43, "rev-vdW-DF2": -6.05, "optB88-vdW": -6.55}]}]}